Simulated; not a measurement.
{"formula": "ZrO(SO4)", "space_group": "Pnma", "property": "Bader charges", "method": {"name": "r²SCAN, with Bader's analysis of the density", "program": "our DFT code", "known_error": "In our tests on over 100 crystals, our DFT code's and VASP's mean charges of an element differed by 0.01 e in the median, and by about 0.3 e at most, in perchlorates, where our DFT code's match a calculation with all the electrons."}, "notes": ["Sites are numbered by element in the order of the structure's list, and are given only where an element's atoms differ by 0.05 e or more.", "A Bader charge is not an oxidation state: in a salt it's usually smaller, and in an alloy it also counts how the atoms share the space.", "Our own script averages the atoms' charges, and gives any maximum of the density on a bond between two like atoms of a non-metal or metalloid to those atoms.", "The remaining notes are on the crystal's structure and ground state.", "The gap in r²SCAN is typically 20 to 30% too narrow, by our tests."], "values": {"mean_charges_e": {"Zr": 2.76, "S": 4.18, "O": -1.39}, "charges_of_unlike_sites_e": {"O1": -1.21, "O2": -1.43, "O3": -1.43, "O4": -1.44}, "mean_basin_volumes_Å3": {"Zr": 10.5, "S": 3.4, "O": 17.2}}, "structure": {"cell": {"a": 11.675, "b": 5.563, "c": 6.964}, "sites": [["Zr", "4c", 0.0607, 0.25, 0.1618], ["S", "4c", 0.3462, 0.25, 0.9733], ["O", "4a", 0, 0, 0], ["O", "4c", 0.2253, 0.25, 0.0348], ["O", "4c", 0.4182, 0.25, 0.1476], ["O", "8d", 0.1318, 0.532, 0.3618]], "relaxed_in": "r²SCAN", "starting_structure": "a guess, made by putting other elements into another crystal's structure, and relaxing or resizing it with learned potentials"}, "ground_state": {"method": "r²SCAN", "program": "our DFT code", "energy_above_hull_meV_per_atom": 4, "magnetic_order": "none"}, "notes_on_the_results": {"notes": ["The basins leave out 12% of the cell, where the density is under 0.001 electrons per bohr³."]}, "run_times": {"this_property": ["Our DFT code, r²SCAN single point with Bader charges (28 atoms, 80 k-points): 13 s on 16 vCPUs (AMD EPYC)."]}}